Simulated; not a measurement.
{"series": "Wet etching by HF₂⁻, with 3 further water molecules: M(OH) with three M′H₃ groups, one of which leaves", "what_changes": "the elements M and M′", "about": "These values are gathered from the members' own records, and the series may have further members that aren't given here. A pair of members is compared in the methods that have both. The methods disagree on it if two put it in opposite orders, each by more than any stated margin, and it's otherwise too close to tell if one is within that margin. Signs are counted likewise. A percentage is null where the mean size is within the margin. Agreement between methods doesn't show that they're right.", "quantities": [{"quantity": "the free-energy barrier at 25 °C, in kJ/mol, as the largest rise from the separate reactants, their complex or an intermediate", "methods_and_checks": ["Each cluster is a free molecule, whose name gives the bond that breaks after a dash, or as atoms 1 and 2 of its SMILES, and one step's rate isn't a film's etch rate. The functionals' values are def2-TZVPD single points by PySCF 2.15.1, in SMD water unless another continuum is named, on B3LYP-D4's structures, which a learned potential proposed, and with B3LYP-D4's vibrations. Any CCSD(T) is Psi4 1.11's DLPNO, with MP2's correction to the basis limit and ωB97M-V's solvation. The separate reactants are the cluster alone, and the etchant with its waters, each at 1 mol/L but for water, which is pure. Every method's barrier is along the path whose top is the lowest found by ωB97M-V, though it may start from a minimum beside that path, and every method's highest free energy is on that same path, which needn't be the lowest by the other methods. These calculations missed their check against measurements. ωB97M-V's barriers are 13 kJ/mol (17%) off on average for molecules in water, and order 49 of 53 clearly different pairs rightly, but its differences are about as far off as the measured ones are large. Against films' etch rates it's 27 kJ/mol (30%) off for Si, Ge and their compounds, and 44 (54%) too low for metals' oxides. It orders only 24 of 35 clear pairs of films rightly, and wrongly makes nitride faster than silica in dilute HF, and Ge slower than Si in H₂O₂."], "members": [{"member": "Si(SiH₃)₂(OH)–SiH₃", "note": "Associative. Its record lists a doubt.", "ωB97M-V": 84.1, "PBE0-D3(BJ)": 88.1, "r²SCAN-D4": 81.4, "LC-ωPBE-D3(BJ)": 107.4, "CCSD(T)": 97.8, "ωB97M-V in C-PCM": 77.3}, {"member": "Si(GeH₃)₂(OH)–GeH₃", "note": "Associative. Its record lists a doubt.", "ωB97M-V": 75.8, "PBE0-D3(BJ)": 73.8, "r²SCAN-D4": 60.4, "LC-ωPBE-D3(BJ)": 94.7, "ωB97M-V in C-PCM": 67.9}, {"member": "Ge(SiH₃)₂(OH)–SiH₃", "note": "Direct. Its record lists a doubt.", "ωB97M-V": 157.1, "PBE0-D3(BJ)": 159.6, "r²SCAN-D4": 149.4, "LC-ωPBE-D3(BJ)": 173.0, "ωB97M-V in C-PCM": 163.0}, {"member": "Ge(GeH₃)₂(OH)–GeH₃", "note": "Direct.", "ωB97M-V": 145.1, "PBE0-D3(BJ)": 139.7, "r²SCAN-D4": 122.6, "LC-ωPBE-D3(BJ)": 157.1, "ωB97M-V in C-PCM": 138.2}], "agreement": {"margin": 4.0, "all methods": {"on_each_member's_sign": {"agree": 4, "disagree": 0}, "on_each_pair's_order": {"agree": 6, "disagree": 0}}, "PBE0-D3(BJ) against ωB97M-V": {"on_each_member's_sign": {"agree": 4, "disagree": 0}, "on_each_pair's_order": {"agree": 6, "disagree": 0}, "mean_difference": -0.225, "mean_absolute_difference_as_percent_of_the_mean_size": 3.0, "mean_absolute_difference_in_changes_between_members_as_percent_of_their_mean_size": 10.7}, "r²SCAN-D4 against ωB97M-V": {"on_each_member's_sign": {"agree": 4, "disagree": 0}, "on_each_pair's_order": {"agree": 6, "disagree": 0}, "mean_difference": -12.1, "mean_absolute_difference_as_percent_of_the_mean_size": 10.5, "mean_absolute_difference_in_changes_between_members_as_percent_of_their_mean_size": 22.0}, "LC-ωPBE-D3(BJ) against ωB97M-V": {"on_each_member's_sign": {"agree": 4, "disagree": 0}, "on_each_pair's_order": {"agree": 6, "disagree": 0}, "mean_difference": 17.5, "mean_absolute_difference_as_percent_of_the_mean_size": 15.2, "mean_absolute_difference_in_changes_between_members_as_percent_of_their_mean_size": 12.1}, "ωB97M-V in C-PCM against ωB97M-V": {"on_each_member's_sign": {"agree": 4, "disagree": 0}, "on_each_pair's_order": {"agree": 6, "disagree": 0}, "mean_difference": -3.92, "mean_absolute_difference_as_percent_of_the_mean_size": 6.0, "mean_absolute_difference_in_changes_between_members_as_percent_of_their_mean_size": 13.6}}}, {"quantity": "the path's highest free energy above the separate reactants at 25 °C, in kJ/mol", "methods_and_checks": ["Each cluster is a free molecule, whose name gives the bond that breaks after a dash, or as atoms 1 and 2 of its SMILES, and one step's rate isn't a film's etch rate. The functionals' values are def2-TZVPD single points by PySCF 2.15.1, in SMD water unless another continuum is named, on B3LYP-D4's structures, which a learned potential proposed, and with B3LYP-D4's vibrations. Any CCSD(T) is Psi4 1.11's DLPNO, with MP2's correction to the basis limit and ωB97M-V's solvation. The separate reactants are the cluster alone, and the etchant with its waters, each at 1 mol/L but for water, which is pure. Every method's barrier is along the path whose top is the lowest found by ωB97M-V, though it may start from a minimum beside that path, and every method's highest free energy is on that same path, which needn't be the lowest by the other methods. These calculations missed their check against measurements. ωB97M-V's barriers are 13 kJ/mol (17%) off on average for molecules in water, and order 49 of 53 clearly different pairs rightly, but its differences are about as far off as the measured ones are large. Against films' etch rates it's 27 kJ/mol (30%) off for Si, Ge and their compounds, and 44 (54%) too low for metals' oxides. It orders only 24 of 35 clear pairs of films rightly, and wrongly makes nitride faster than silica in dilute HF, and Ge slower than Si in H₂O₂."], "members": [{"member": "Si(SiH₃)₂(OH)–SiH₃", "ωB97M-V": 84.1, "PBE0-D3(BJ)": 88.1, "r²SCAN-D4": 81.4, "LC-ωPBE-D3(BJ)": 107.4, "CCSD(T)": 97.8, "ωB97M-V in C-PCM": 77.3}, {"member": "Si(GeH₃)₂(OH)–GeH₃", "ωB97M-V": 75.8, "PBE0-D3(BJ)": 73.8, "r²SCAN-D4": 60.4, "LC-ωPBE-D3(BJ)": 94.7, "ωB97M-V in C-PCM": 67.9}, {"member": "Ge(SiH₃)₂(OH)–SiH₃", "ωB97M-V": 157.1, "PBE0-D3(BJ)": 159.6, "r²SCAN-D4": 149.4, "LC-ωPBE-D3(BJ)": 173.0, "ωB97M-V in C-PCM": 163.0}, {"member": "Ge(GeH₃)₂(OH)–GeH₃", "ωB97M-V": 145.1, "PBE0-D3(BJ)": 139.7, "r²SCAN-D4": 122.6, "LC-ωPBE-D3(BJ)": 157.1, "ωB97M-V in C-PCM": 138.2}], "agreement": {"margin": 4.0, "all methods": {"on_each_member's_sign": {"agree": 4, "disagree": 0}, "on_each_pair's_order": {"agree": 6, "disagree": 0}}, "PBE0-D3(BJ) against ωB97M-V": {"on_each_member's_sign": {"agree": 4, "disagree": 0}, "on_each_pair's_order": {"agree": 6, "disagree": 0}, "mean_difference": -0.225, "mean_absolute_difference_as_percent_of_the_mean_size": 3.0, "mean_absolute_difference_in_changes_between_members_as_percent_of_their_mean_size": 10.7}, "r²SCAN-D4 against ωB97M-V": {"on_each_member's_sign": {"agree": 4, "disagree": 0}, "on_each_pair's_order": {"agree": 6, "disagree": 0}, "mean_difference": -12.1, "mean_absolute_difference_as_percent_of_the_mean_size": 10.5, "mean_absolute_difference_in_changes_between_members_as_percent_of_their_mean_size": 22.0}, "LC-ωPBE-D3(BJ) against ωB97M-V": {"on_each_member's_sign": {"agree": 4, "disagree": 0}, "on_each_pair's_order": {"agree": 6, "disagree": 0}, "mean_difference": 17.5, "mean_absolute_difference_as_percent_of_the_mean_size": 15.2, "mean_absolute_difference_in_changes_between_members_as_percent_of_their_mean_size": 12.1}, "ωB97M-V in C-PCM against ωB97M-V": {"on_each_member's_sign": {"agree": 4, "disagree": 0}, "on_each_pair's_order": {"agree": 6, "disagree": 0}, "mean_difference": -3.92, "mean_absolute_difference_as_percent_of_the_mean_size": 6.0, "mean_absolute_difference_in_changes_between_members_as_percent_of_their_mean_size": 13.6}}}]}